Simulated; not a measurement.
{"material": "R-3m Bi₂Se₃(0001) on P-3m1 Ge₂Sb₂Te₅(0001)", "family": "junctions of semiconductors and insulators", "design": {"substrate": "Ge2Sb2Te5", "film": "Bi2Se3", "fit": 1}, "method": "One abrupt interface between two stoichiometric slabs in vacuum, at 0 K, with the film strained to the substrate. Indices are on the axes of each space group's standard setting. Each crystal was relaxed beforehand in r²SCAN+rVV10 in VASP. The learned potential PET-MAD ranked its faces and endings, and with D3 chose the arrangement, and but for magnetic metals and some other magnets set the film's thinning and inner displacements and each slab's far face, which DFT holds as they are. r²SCAN+rVV10 in our DFT code (PAW, 480 eV, dipole correction) relaxed up to 6 Å on each side of the interface, and the same atoms of each slab alone, for up to three pairs of endings. The values are those of the pair with the highest work of separation less the cost of its two cuts, which is the potential's less what the bare slabs gain in DFT. Band edges are those of the unstrained bulk crystals in HSE06, plus any spin–orbit shift, lined up by the atoms' potentials in each slab's middle, and followed to the interface along any field there. The spin–orbit shifts of Ge₂Sb₂Te₅ and Bi₂Se₃ are HSE06's own, on that build. They're how far the whole zone's edges move, against the mean potential, when the coupling is turned on.", "check_against_measurements": {"summary": "The valence offsets were compared with published measurements on 103 pairs, whatever face was measured, and the conduction offsets on 40, many of them derived from measured gaps. They were 0.91 and 0.93 eV off (root mean square). Half of the valence offsets were within 0.38 eV, but 19 missed by over 1 eV, and the worst by 3.9 eV. Sorted afterwards, those with a face that is said to be made neutral by a partly filled plane, or with a warning of a field, did no better than predicting no change, and those with a gap of over 6 eV were about 1.2 eV off. The work and the dipole are unchecked. About a fifth of the library was added after this comparison: most of its magnets, ordered alloys and semimetals, every crystal of over 24 atoms, and those with Pr, Nd or a noble gas.", "properties": {"valence offset": {"bar": "missed, with a mean error in a change of 0.92 eV, against a bar of 0.35 and 1.76 for predicting no change", "least_change_taken_as_resolved": "0.95 eV"}, "conduction offset": {"bar": "missed, with a mean error in a change of 0.70 eV, against a bar of 0.35 and 1.42 for predicting no change", "least_change_taken_as_resolved": "0.95 eV"}}}, "known_limit": "Our DFT code often warns that a k-mesh, which is shifted off Γ, lacks the crystal's symmetry. For 107 bulk crystals with that warning, the HSE06 gaps were within 0.1 eV of VASP's. Its effect on the slabs is untested.", "warnings": ["Ge₂Sb₂Te₅ is a small ordered cell, which stands for a crystal whose mixed atoms are usually disordered. Its gap and band edges may differ from a random one's by a few tenths of an eV.", "Nothing tests how far the two crystals would react in time, or whether this interface could be grown. Other faces, endings or oxygen contents can give very different values."], "caution": "Some of these results are doubtful; see the notes after them.", "substrate": {"formula": "Ge2Sb2Te5", "space_group": "P-3m1", "lattice_lengths_A": [4.243, 4.243, 17.33], "face": "(0001)", "cells_in_the_ending": 1, "outer_planes_before_relaxing": "Te, Sb at 1.7 Å", "on_the_relaxed_bare_face": "each element's outermost atom lies at a depth of 0.0 Å for Te, 1.7 Å for Sb and 5.4 Å for Ge", "hse06_gap_eV": 0.3, "r2scan_rvv10_gap_without_spin_orbit_coupling_eV": 0.37, "spin_orbit_coupling_included": true, "bare_ionisation_energy_eV": 4.67, "bare_electron_affinity_eV": 4.36}, "film": {"formula": "Bi2Se3", "space_group": "R-3m", "lattice_lengths_A": [4.148, 4.148, 29.205], "face": "(0001)", "cells_in_the_ending": 1, "outer_planes_before_relaxing": "Se, Bi at 1.6 Å", "on_the_relaxed_bare_face": "each element's outermost atom lies at a depth of 0.0 Å for Se and 1.5 Å for Bi", "note": "The lattice lengths are the unstrained crystal's, and the bare levels the strained film's.", "hse06_gap_eV": null, "r2scan_rvv10_gap_without_spin_orbit_coupling_eV": 0.57, "spin_orbit_coupling_included": true, "bare_ionisation_energy_eV": null, "bare_electron_affinity_eV": null}, "fit": "1 cell of Bi₂Se₃(0001) on 1 of Ge₂Sb₂Te₅(0001), with [11-20] along [11-20], in 15.6 Å² and 33 atoms; the film is strained by +2.3% and +2.3% in the plane and −2.3% along its normal", "values": {"valence_offset_eV": null, "conduction_offset_eV": null, "work_of_separation_J_per_m2": 0.33, "shortest_distance_across_A": 3.72, "interface_dipole_eV": null, "alignment": null}, "standard_errors": {"valence_offset_eV": null, "conduction_offset_eV": null, "interface_dipole_eV": null}, "definitions": {"valence_offset_eV": "The film's valence edge less the substrate's.", "conduction_offset_eV": "The film's conduction edge less the substrate's.", "work_of_separation_J_per_m2": "The energy to part the interface into two relaxed slabs, with the film still strained.", "shortest_distance_across_A": "The shortest distance between an atom of the substrate and one of the film.", "interface_dipole_eV": "How far joining raises the film's levels against the substrate's, from where a common vacuum level puts them.", "standard_errors": "Rough allowances for tied endings, a field in a slab, charge in r²SCAN's bands or a semimetal's gap on the k-mesh. They aren't statistical, and leave out the method's own error."}, "search": ["the learned potential PET-MAD, with D3's dispersion, relaxed 32 placings, and has a work of separation of 0.35 J/m² for this one", "Ge₂Sb₂Te₅ ends, before relaxing and in one cell of its face, in Te, Sb at 1.7 Å", "Bi₂Se₃ ends, before relaxing and in one cell of its face, in Se, Bi at 1.6 Å"], "other_endings": [], "bonding": "shortest distance across 3.72 Å (Se–Te, the film's atom first); contacts within 1.17 times their covalent radii and 0.7 Å of both atoms' shortest: none", "structure": {"cell_A": [[4.243, 0.0, 0.0], [-2.122, 3.675, 0.0], [0.0, 0.0, 76.8]], "symbols": "Te Sb Te Ge Te Ge Te Sb Te Te Sb Te Ge Te Ge Te Sb Te Se Bi Se Bi Se Se Bi Se Bi Se Se Bi Se Bi Se", "substrate_atoms": 18, "positions_from_the_learned_potential_A": [[2.12, 1.23, 8.33], [0.01, 0.0, 10.03], [0.0, 2.45, 12.05], [2.12, 1.22, 13.71], [0.0, 0.0, 15.43], [0.0, 2.45, 17.15], [2.12, 1.22, 18.81], [0.0, 0.0, 20.84], [0.0, 2.45, 22.54], [2.12, 1.22, 25.65], [0.0, 0.0, 27.35], [0.0, 2.45, 29.38], [2.12, 1.22, 31.04], [0.0, 0.0, 32.76], [0.0, 2.45, 34.48], [2.12, 1.23, 36.12], [2.11, 3.67, 38.16], [-0.02, 2.45, 39.85], [-0.03, 2.45, 68.47], [2.09, 3.67, 66.99], [2.08, 1.22, 65.08], [-0.04, 2.44, 63.21], [2.08, 3.67, 61.7], [2.08, 1.22, 59.0], [-0.04, 2.44, 57.49], [2.08, 3.67, 55.59], [2.08, 1.22, 53.7], [-0.04, 2.44, 52.19], [2.08, 3.67, 49.49], [2.08, 1.22, 47.98], [-0.04, 2.44, 46.07], [2.08, 3.67, 44.22], [2.08, 1.22, 42.71]], "relaxed_positions_A": [[2.12, 1.23, 8.33], [0.01, 0.0, 10.03], [0.0, 2.45, 12.05], [2.12, 1.22, 13.71], [0.0, 0.0, 15.43], [0.0, 2.45, 17.15], [2.12, 1.22, 18.81], [0.0, 0.0, 20.84], [0.0, 2.45, 22.54], [2.12, 1.22, 25.65], [0.0, 0.0, 27.35], [0.0, 2.45, 29.38], [2.12, 1.22, 31.04], [0.0, 0.0, 32.76], [0.0, 2.45, 34.48], [2.14, 1.21, 36.15], [2.1, 3.68, 38.17], [0.01, 2.44, 39.87], [-0.01, 2.44, 68.49], [2.1, 3.67, 67.0], [2.1, 1.22, 65.1], [-0.02, 2.44, 63.22], [2.1, 3.66, 61.71], [2.1, 1.21, 59.01], [-0.02, 2.44, 57.51], [2.1, 3.66, 55.61], [2.1, 1.21, 53.71], [-0.02, 2.44, 52.2], [2.1, 3.66, 49.5], [2.1, 1.21, 47.99], [-0.03, 2.44, 46.1], [2.08, 3.67, 44.22], [2.09, 1.22, 42.7]], "largest_force_eV_per_A": 0.026}, "notes_on_the_results": {"warnings": ["Spin–orbit coupling may close or invert Ge₂Sb₂Te₅'s gap, so its edges may be out by a few tenths of an eV.", "Over the whole zone, and with spin–orbit coupling, HSE06 leaves Bi₂Se₃ next to no gap, so it has no band edges to line up.", "The comparison with measurements had no search of the whole zone, and took every spin–orbit shift from r²SCAN, so it doesn't test how the edges of Ge₂Sb₂Te₅ are found here."], "why_null": "Values of valence_offset_eV, conduction_offset_eV, interface_dipole_eV, alignment, hse06_gap_eV, bare_ionisation_energy_eV and bare_electron_affinity_eV that aren't known to be sound are left out."}, "run_times": ["structure search with the learned potential PET-MAD and D3 (33 atoms): 74 s on 16 vCPUs (Intel Xeon).", "r²SCAN+rVV10 potentials and edges of a bulk crystal in our DFT code, 2 runs (5 to 9 atoms): 9 to 10 s each on 16 vCPUs (AMD EPYC, Intel Xeon).", "HSE06 band edges of a bulk crystal in our DFT code, 2 runs (5 to 9 atoms): 9 to 17 s each on 16 vCPUs (AMD EPYC).", "r²SCAN+rVV10 relaxation of a slab in our DFT code, 3 runs (15 to 33 atoms): 23 to 171 s each on 16 vCPUs (AMD EPYC, Intel Xeon).", "r²SCAN+rVV10 single point of a slab in our DFT code, 3 runs (15 to 33 atoms): 21 to 72 s each on 16 vCPUs (AMD EPYC, Intel Xeon).", "HSE06 band edges of Ge₂Sb₂Te₅, at listed points and over the zone, in our DFT code (9 atoms): 21 s on 16 vCPUs (Intel Xeon).", "HSE06 band edges of Ge₂Sb₂Te₅ over the zone, without and with spin–orbit coupling, each started from r²SCAN, in our DFT code (9 atoms): 351 s on 16 vCPUs (Intel Xeon).", "HSE06 band edges of Bi₂Se₃, at listed points and over the zone, in our DFT code (5 atoms): 15 s on 16 vCPUs (AMD EPYC).", "HSE06 band edges of Bi₂Se₃ over the zone, without and with spin–orbit coupling, each started from r²SCAN, in our DFT code (5 atoms): 351 s on 16 vCPUs (Intel Xeon)."]}